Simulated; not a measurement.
{"formula": "Ba5PN5", "space_group": "C2/m", "property": "phonon spectrum", "method": {"name": "harmonic phonons by finite displacements in r²SCAN", "program": "The DFT code for the forces and phonopy 4.13 for the interpolation, with our own scripts for the force constants and sums", "known_error": "In our tests on crystals that r²SCAN makes magnetic metals, the highest optical frequency at Γ, without any longitudinal shift, was typically 4% from the measured one and at worst 19% (12 crystals), but it gave a stable ferromagnet (hcp Co) a large imaginary mode in two programs."}, "notes": ["The force constants are from frozen waves at 6 distinct wavevectors, on a superlattice that is at least 15 Å across.", "The k-mesh stands for a supercell 44 Å across, and not the 48 or more that we aim at in a metal, to keep within our limits on one calculation's memory and time. The softest waves were calculated again with more k-points.", "The electrons are smeared by 0.15 eV, which weakens any anomaly that comes from the Fermi surface.", "The sums over the modes are given whether or not the crystal survives to each temperature, and leave out anharmonicity, thermal expansion, the electrons' part and the spins' part.", "The forces are those of its calculated ferrimagnetic order at 0 K.", "The k-points can move a metal's low modes far: in our tests a denser mesh raised one by half in one metal, and made a large imaginary one real in another.", "The spectrum is that of this magnetic state, and weak moments that the real metal lacks could hide an instability.", "An instability that the Fermi surface causes between the calculated wavevectors could be missed, as could a weak one to a uniform strain.", "The Debye temperature is that of a Debye spectrum with the same mean frequency, and can lie far from the usual one, which rests on the sound waves.", "The dispersion's lines are in the reciprocal axes of the conventional cell, and run from Γ up to the wave that doubles the primitive cell. A point with * is interpolated, which is least sure for the lowest branches, and can make a real mode imaginary.", "Wavevectors q are in the reciprocal axes of the conventional cell."], "caution": "Some of these results are doubtful; see the notes after them.", "structure": {"cell": {"a": 10.476, "b": 11.536, "c": 9.324, "beta": 110.57}, "sites": [["Ba", "4i", 0.0757, 0, 0.202], ["Ba", "4i", 0.329, 0, 0.0022], ["Ba", "4i", 0.4008, 0, 0.6352], ["Ba", "8j", 0.1763, 0.2633, 0.7614], ["P", "4g", 0, 0.2412, 0], ["N", "4i", 0.3482, 0, 0.3185], ["N", "8j", 0.054, 0.3252, 0.1559], ["N", "8j", 0.1249, 0.1523, 0.9946]], "relaxed_in": "r²SCAN", "starting_structure": "a guess, made by putting other elements into another crystal's structure, and relaxing or resizing it with learned potentials"}, "values": {"has_imaginary_modes": false, "highest_frequency_cm-1": 812, "optical_frequencies_at_gamma_cm-1": [65, 68, 69, 69, 70, 72, 72, 74, 81, 84, 84, 91, 93, 95, 96, 102, 104, 108, 116, 116, 121, 121, 123, 125, 128, 139, 144, 176, 178, 181, 185, 199, 200, 220, 222, 228, 236, 243, 254, 258, 262, 284, 298, 355, 361, 391, 407, 443, 460, 510, 526, 534, 535, 544, 561, 754, 769, 769, 771, 776, 776, 793, 800], "frequencies_at_zone_boundary_cm-1": {"q = (0, 0, 1/2)": [14, 24, 39, 58, 62, 68, 69, 69, 70, 73, 76, 76, 85, 88, 89, 90, 91, 94, 101, 107, 111, 112, 114, 119, 125, 127, 128, 130, 141, 142, 177, 181, 184, 185, 199, 202, 219, 225, 229, 236, 242, 253, 259, 265, 267, 300, 353, 366, 391, 407, 443, 460, 511, 526, 534, 535, 544, 559, 754, 768, 769, 770, 776, 778, 791, 801], "q = (1/2, 1/2, 1/2)": [35, 44, 47, 55, 64, 66, 67, 70, 74, 75, 81, 81, 84, 87, 90, 93, 94, 99, 103, 104, 106, 112, 112, 116, 121, 121, 128, 133, 138, 142, 182, 187, 187, 193, 200, 211, 214, 228, 241, 244, 246, 254, 258, 269, 271, 286, 353, 361, 417, 421, 434, 434, 514, 515, 535, 539, 547, 554, 750, 767, 768, 771, 776, 790, 796, 798], "q = (1, 0, 1/2)": [37, 59, 59, 62, 63, 64, 69, 71, 71, 76, 84, 87, 88, 89, 92, 96, 97, 98, 99, 100, 101, 101, 110, 117, 122, 127, 130, 131, 134, 139, 180, 186, 190, 195, 208, 209, 215, 226, 229, 235, 247, 249, 281, 281, 286, 295, 356, 370, 409, 417, 426, 451, 518, 519, 520, 540, 549, 551, 749, 764, 775, 777, 778, 780, 793, 812], "q = (1/2, 1/2, 0)": [38, 43, 46, 47, 66, 68, 71, 73, 74, 77, 80, 80, 83, 90, 93, 97, 97, 99, 101, 102, 107, 107, 111, 117, 118, 121, 128, 130, 141, 145, 185, 189, 190, 194, 202, 204, 220, 227, 242, 242, 251, 252, 262, 262, 276, 277, 346, 364, 415, 420, 433, 434, 513, 515, 535, 540, 547, 555, 750, 768, 768, 771, 775, 790, 796, 799], "q = (1, 0, 0)": [44, 53, 57, 59, 63, 66, 71, 72, 77, 82, 84, 85, 86, 87, 90, 96, 96, 96, 99, 99, 105, 105, 112, 121, 122, 122, 128, 131, 137, 139, 177, 181, 189, 195, 204, 216, 225, 228, 239, 244, 247, 255, 257, 279, 284, 293, 354, 368, 408, 416, 424, 451, 518, 518, 520, 540, 549, 551, 748, 764, 775, 777, 777, 778, 794, 812]}, "dispersion_cm-1": {"(ζ, 0, 0)": {"ζ = 0": [0, 0, 0, 65, 68, 69, 69, 70, 72, 72, 74, 81, 84, 84, 91, 93, 95, 96, 102, 104, 108, 116, 116, 121, 121, 123, 125, 128, 139, 144, 176, 178, 181, 185, 199, 200, 220, 222, 228, 236, 243, 254, 258, 262, 284, 298, 355, 361, 391, 407, 443, 460, 510, 526, 535, 535, 544, 561, 754, 769, 769, 771, 776, 776, 793, 800], "ζ = 1/2*": [32, 34, 58, 63, 63, 64, 67, 72, 74, 75, 78, 78, 83, 88, 89, 94, 99, 99, 103, 105, 106, 109, 110, 118, 119, 124, 127, 128, 140, 145, 180, 185, 188, 191, 205, 208, 217, 235, 239, 247, 249, 256, 259, 266, 268, 278, 346, 365, 410, 424, 432, 436, 508, 520, 536, 539, 545, 555, 751, 767, 768, 774, 775, 782, 796, 804], "ζ = 1": [44, 53, 57, 59, 63, 66, 71, 72, 77, 82, 84, 85, 86, 87, 90, 96, 96, 96, 99, 99, 105, 105, 112, 121, 122, 122, 128, 131, 137, 139, 177, 181, 189, 195, 204, 216, 225, 228, 239, 244, 247, 255, 257, 279, 284, 293, 354, 368, 408, 416, 424, 451, 518, 518, 520, 540, 549, 551, 748, 764, 775, 777, 777, 778, 794, 812]}, "(0, ζ, 0)": {"ζ = 0": [0, 0, 0, 65, 68, 69, 69, 70, 72, 72, 74, 81, 84, 84, 91, 93, 95, 96, 102, 104, 108, 116, 116, 121, 121, 123, 125, 128, 139, 144, 176, 178, 181, 185, 199, 200, 220, 222, 228, 236, 243, 254, 258, 262, 284, 298, 355, 361, 391, 407, 443, 460, 510, 526, 535, 535, 544, 561, 754, 769, 769, 771, 776, 776, 793, 800], "ζ = 1/2*": [19, 36, 53, 58, 66, 70, 70, 75, 75, 75, 79, 82, 82, 87, 90, 91, 97, 97, 100, 104, 109, 113, 114, 119, 120, 124, 128, 131, 138, 140, 180, 187, 189, 197, 202, 212, 213, 221, 232, 233, 247, 250, 260, 274, 280, 298, 357, 361, 404, 408, 433, 456, 514, 523, 528, 538, 544, 558, 749, 765, 771, 771, 778, 786, 797, 799], "ζ = 1": [44, 53, 57, 59, 63, 66, 71, 72, 77, 82, 84, 85, 86, 87, 90, 96, 96, 96, 99, 99, 105, 105, 112, 121, 122, 122, 128, 131, 137, 139, 177, 181, 189, 195, 204, 216, 225, 228, 239, 244, 247, 255, 257, 279, 284, 293, 354, 368, 408, 416, 424, 451, 518, 518, 520, 540, 549, 551, 748, 764, 775, 777, 777, 778, 794, 812]}, "(0, 0, ζ)": {"ζ = 0": [0, 0, 0, 65, 68, 69, 69, 70, 72, 72, 74, 81, 84, 84, 91, 93, 95, 96, 102, 104, 108, 116, 116, 121, 121, 123, 125, 128, 139, 144, 176, 178, 181, 185, 199, 200, 220, 222, 228, 236, 243, 254, 258, 262, 284, 298, 355, 361, 391, 407, 443, 460, 510, 526, 535, 535, 544, 561, 754, 769, 769, 771, 776, 776, 793, 800], "ζ = 1/4*": [9, 15, 26, 63, 64, 68, 69, 70, 71, 73, 73, 78, 84, 89, 90, 92, 93, 95, 101, 107, 108, 113, 115, 118, 124, 126, 128, 128, 140, 143, 177, 178, 184, 185, 198, 201, 218, 222, 231, 235, 242, 253, 258, 265, 276, 299, 353, 364, 391, 407, 443, 460, 510, 526, 535, 535, 544, 560, 754, 769, 769, 770, 776, 777, 792, 801], "ζ = 1/2": [14, 24, 39, 58, 62, 68, 69, 69, 70, 73, 76, 76, 85, 88, 89, 90, 91, 94, 101, 107, 111, 112, 114, 119, 125, 127, 128, 130, 141, 142, 177, 181, 184, 185, 199, 202, 219, 225, 229, 236, 242, 253, 259, 265, 267, 300, 353, 366, 391, 407, 443, 460, 511, 526, 534, 535, 544, 559, 754, 768, 769, 770, 776, 778, 791, 801]}}, "density_of_states": {"bin_width_cm-1": 50, "percent_of_modes": [4, 24, 18, 7, 10, 7, 0, 3, 5, 1, 8, 2, 0, 0, 1, 11, 1]}, "mean_frequency_cm-1": 276, "mean_frequency_by_element_cm-1": {"Ba": 97, "P": 496, "N": 412}, "debye_temperature_of_the_mean_frequency_K": 530, "widest_gap_cm-1": 187, "branch_groups": [{"branches": 30, "range_cm-1": [0, 145], "kinetic_energy_percent": {"Ba": 97}}, {"branches": 16, "range_cm-1": [176, 300], "kinetic_energy_percent": {"N": 82, "P": 12}}, {"branches": 2, "range_cm-1": [345, 370], "kinetic_energy_percent": {"N": 94}}, {"branches": 4, "range_cm-1": [391, 460], "kinetic_energy_percent": {"N": 97}}, {"branches": 6, "range_cm-1": [507, 561], "kinetic_energy_percent": {"N": 75, "P": 25}}, {"branches": 1, "range_cm-1": [748, 755], "kinetic_energy_percent": {"N": 64, "P": 36}}, {"branches": 7, "range_cm-1": [764, 812], "kinetic_energy_percent": {"N": 74, "P": 25}}], "zero_point_energy_meV_per_atom": 51.4, "vibrational_free_energy_meV_per_atom": {"50 K": 51, "100 K": 47, "200 K": 30, "298 K": 4, "600 K": -115, "1000 K": -329}, "vibrational_entropy_J_per_K_mol_atoms": {"50 K": 4.1, "100 K": 10.9, "200 K": 21.6, "298 K": 29.3, "600 K": 44.9, "1000 K": 57.2}, "isochoric_heat_capacity_J_per_K_mol_atoms": {"50 K": 7.0, "100 K": 12.7, "200 K": 18.0, "298 K": 20.7, "600 K": 23.5, "1000 K": 24.4}, "isochoric_specific_heat_at_298_K_J_per_g_K": 0.288, "mean_on_site_force_constant_N_per_m": {"Ba": 89, "P": 562, "N": 178}, "rms_displacement_along_one_axis_at_298_K_Å": {"Ba": 0.104, "P": 0.089, "N": 0.111}, "rms_displacement_along_one_axis_at_0_K_Å": {"Ba": 0.039, "P": 0.043, "N": 0.064}, "rms_displacement_by_axis_at_298_K_Å": {"Ba": {"a": 0.098, "b": 0.107, "c": 0.107}, "P": {"a": 0.078, "b": 0.083, "c": 0.102}, "N": {"a": 0.1, "b": 0.112, "c": 0.118}}}, "ground_state": {"method": "r²SCAN", "program": "dft", "energy_above_hull_meV_per_atom": 0, "magnetic_order": "ferrimagnetic", "kind_of_order_is_decided_in_this_method": false}, "notes_on_the_results": {"notes": ["Those differ slightly, which adds to the error of any difference between the runs, and can by itself fail a check.", "The zone's boundary is listed only where a wave doubles the cell. The softest mode there has 86% of its kinetic energy on Ba, and moves the atoms mostly along b.", "The remaining notes are on the crystal's structure and ground state.", "The magnetic order is undecided, since a rougher run with opposed spins, which are slight within the atomic spheres, ended near or below parallel spins and wasn't followed up. DFT often gives a metal weak moments that the real one lacks, so this one's may not be real.", "The ground state's Fermi level lies about 0.7 eV below a gap of about 0.3 eV, with 2 holes between them for every 22 atoms."]}, "run_times": {"this_property": ["r²SCAN single point, 163 runs (spin-polarised): from 53 s (22 atoms, 128 k-points) to 8.9 min (44 atoms, 64 k-points) on 16 vCPUs, summing to 12 h.", "r²SCAN single point, 19 runs (44 atoms, 168 k-points, spin-polarised): 17 min to 2.2 h each on 16 vCPUs, summing to 16 h.", "phonopy, phonon spectrum and thermal properties from given force constants (22 atoms): 2 s on 4 vCPUs (Intel Xeon).", "phonopy, phonon density of states from given force constants (22 atoms): 2 s on 4 vCPUs (Intel Xeon).", "phonopy, phonon dispersion from given force constants (22 atoms): 2 s on 4 vCPUs (Intel Xeon).", "Together these used 442 vCPU-hours."]}}